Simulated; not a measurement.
{"formula": "Sr5Al2Si2N8", "space_group": "Pbcn", "property": "effective masses", "method": {"name": "r²SCAN without spin–orbit coupling or phonons, as the bare bands' conductivity masses, averaged over each edge's carriers at 300 K", "program": "The DFT code and BoltzTraP2 26.3.1", "known_error": "In our tests against HSE06 with spin–orbit coupling, r²SCAN's mean masses were 8% off for the electrons of 12 semiconductors and 13% off for the holes of nine, which were mostly too light."}, "notes": ["A carrier's mass is the harmonic mean over directions.", "The distance to the next band is the least at one k-point, among the states within 0.1 eV of the edge.", "The remaining notes are on the crystal's structure and ground state.", "The gap in r²SCAN is typically 20 to 30% too narrow, by our tests."], "values": {"electron_mass_mₑ": 1.5, "electron_masses_by_direction_mₑ": {"along a": 1.3, "along c": 1.6, "along b": 1.8}, "electron_density_of_states_mass_mₑ": 1.7, "effective_density_of_conduction_states_at_300_K_per_cm3": 5.7e+19, "conduction_bottom_at": "Γ", "distance_to_the_next_conduction_band_eV": 0.0, "hole_mass_mₑ": 2.1, "hole_masses_by_direction_mₑ": {"along c": 1.1, "along b": 2.1, "along a": 10}, "hole_density_of_states_mass_mₑ": 2.6, "effective_density_of_valence_states_at_300_K_per_cm3": 1.1e+20, "valence_top_at": "Γ", "distance_to_the_next_valence_band_eV": 0.0}, "structure": {"cell": {"a": 9.58, "b": 6.367, "c": 16.011}, "sites": [["Sr", "4c", 0, 0.1472, 0.25], ["Sr", "8d", 0.1448, 0.1295, 0.5773], ["Sr", "8d", 0.1948, 0.1702, 0.8985], ["Al", "8d", 0.1452, 0.4248, 0.7391], ["Si", "8d", 0.0058, 0.4081, 0.4304], ["N", "8d", 0.0127, 0.442, 0.8368], ["N", "8d", 0.0428, 0.1508, 0.4137], ["N", "8d", 0.134, 0.4839, 0.0038], ["N", "8d", 0.2339, 0.1606, 0.7364]], "relaxed_in": "r²SCAN", "starting_structure": "a guess, made by putting other elements into another crystal's structure, and relaxing or resizing it with learned potentials"}, "ground_state": {"method": "r²SCAN", "program": "dft", "energy_above_hull_meV_per_atom": 0, "magnetic_order": "none"}, "run_times": {"this_property": ["r²SCAN single point with band energies, 6 runs (68 atoms, 12 k-points): from 20 s (bands at 18 k-points) to 2.9 min (bands at 320 k-points) on 16 vCPUs (AMD EPYC), summing to 11 min.", "BoltzTraP2, band interpolation and Boltzmann transport (68 atoms, 16 bands, 509 irreducible k-points): 6 s on 4 vCPUs (Intel Xeon).", "Together these used 3.0 vCPU-hours."]}}